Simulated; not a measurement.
{"formula": "Ba3ScIrO6", "space_group": "R-3c", "property": "lattice thermal conductivity", "of": {"temperature_K": 300}, "method": {"name": "the phonons' Boltzmann equation with three-phonon, four-phonon and isotope scattering, and wave-like tunnelling between branches, on forces from r²SCAN", "program": "The DFT code, phono3py 4.13 and FourPhonon 1.3, with our own scripts for the force constants", "known_error": "In our test of r²SCAN near 300 K on 44 crystals that are bonded in three dimensions, it lay typically 13% above single crystals' measured values and 50% above polycrystals', and one in ten was off by a factor of 2."}, "notes": ["The crystal is taken as perfectly ordered, and any mixing of its elements on one kind of site, as in a solid solution, would usually lower the conductivity, and greatly if their masses differ widely.", "The conductivity is a mean over directions, for the perfect lattice as it is at 0 K, whether or not that survives to this temperature.", "The force constants were fitted to the forces in 64 randomly displaced supercells, with Born charges found by perturbation theory with r²SCAN.", "The strongest bonds set the cubic forces' share, which says little of a loosely held atom.", "The carriers' medians are weighted by the heat that each mode carries, and that of the free path needn't be the product of the other two. These medians follow whichever modes still carry the heat, so more scattering can raise them.", "Branches are counted from the lowest at each wavevector.", "The phonons' mesh has 375 wavevectors, and a listed mode's share of the heat is that of all its equivalent wavevectors together. The modes nearest Γ also stand for the longer waves that the mesh misses, so their shares, and those of the lowest frequencies, depend on the mesh.", "Tunnelling between branches is in the conductivity, and is left out of the shares of the heat and of the medians.", "Wavevectors q are in the reciprocal axes of the conventional cell.", "The values leave out spin–orbit coupling.", "The remaining notes are on the crystal's structure and ground state.", "In our tests on compounds of Rh, Ir, Pd, Pt or Au with oxygen or a halogen, the gap in r²SCAN was typically 30 to 50% narrower than HSE06's, which may itself be too wide.", "With spin–orbit coupling a gap in r²SCAN is usually too narrow, so it needn't be nearer the real one than the gap without."], "values": {"conductivity_W_per_m_K": 6.4, "conductivity_by_axis_W_per_m_K": {"a": 4.9, "b": 4.9, "c": 9.2}, "isotopically_pure_conductivity_W_per_m_K": 6.4, "conductivity_in_100_nm_grains_W_per_m_K": 4.4, "conductivity_by_axis_within_one_100_nm_grain_W_per_m_K": {"a": 3.2, "b": 3.2, "c": 6.8}, "frequency_below_which_heat_is_carried_in_100_nm_grains_cm-1": {"50%": 77, "90%": 257}, "percent_of_heat_by_the_lowest_three_branches_in_100_nm_grains": 50, "lattice_thermal_diffusivity_mm2_per_s": 2.8, "isochoric_heat_capacity_MJ_per_m3_K": 2.24, "heat_carriers": {"median_free_path_nm": 32, "median_speed_km_per_s": 2.6, "median_lifetime_ps": 13, "percent_of_heat_capacity_that_carries_half_the_heat": 1.4}, "frequency_below_which_heat_is_carried_cm-1": {"50%": 65, "90%": 169}, "percent_of_heat_by_frequency_cm-1": {"0 to 50": 38, "50 to 100": 33, "100 to 150": 14, "150 to 200": 6, "200 to 250": 2, "250 to 300": 4, "over 300": 4}, "percent_of_heat_by_branch": {"1": 17, "2": 22, "3": 24, "4": 2, "5": 1, "6": 0, "7 to 66": 33}, "modes_that_carry_the_most_heat": [{"branch": 3, "at": "q = (1/5, 0, 0)", "equivalent_wavevectors": 6, "frequency_cm-1": 38, "speed_km_per_s": 4.9, "lifetime_ps": 33, "percent_of_heat": 5.1}, {"branch": 3, "at": "q = (0, 0, 1/5)", "equivalent_wavevectors": 2, "frequency_cm-1": 33, "speed_km_per_s": 5.4, "lifetime_ps": 72, "percent_of_heat": 3.5}, {"branch": 2, "at": "q = (1/5, 0, 0)", "equivalent_wavevectors": 6, "frequency_cm-1": 20, "speed_km_per_s": 2.7, "lifetime_ps": 56, "percent_of_heat": 2.5}, {"branch": 2, "at": "q = (1/5, 0, 1/5)", "equivalent_wavevectors": 6, "frequency_cm-1": 30, "speed_km_per_s": 3.1, "lifetime_ps": 53, "percent_of_heat": 2.5}, {"branch": 3, "at": "q = (0, 1/5, 1/5)", "equivalent_wavevectors": 6, "frequency_cm-1": 46, "speed_km_per_s": 4.6, "lifetime_ps": 21, "percent_of_heat": 2.2}, {"branch": 2, "at": "q = (0, 1/5, 1/5)", "equivalent_wavevectors": 6, "frequency_cm-1": 30, "speed_km_per_s": 3.0, "lifetime_ps": 47, "percent_of_heat": 2.2}, {"branch": 3, "at": "q = (1/5, 0, 1/5)", "equivalent_wavevectors": 6, "frequency_cm-1": 48, "speed_km_per_s": 4.7, "lifetime_ps": 20, "percent_of_heat": 2.2}, {"branch": 3, "at": "q = (1/5, 1/5, 1/5)", "equivalent_wavevectors": 12, "frequency_cm-1": 68, "speed_km_per_s": 4.2, "lifetime_ps": 14, "percent_of_heat": 2.1}], "heat_capacity_weighted_anharmonic_linewidth_percent_of_frequency": 1.5, "cubic_forces_at_classical_thermal_displacements_percent_of_harmonic": 16, "four_phonon_percent_of_heat_carrying_phonons_scattering": 4, "tunnelling_percent_of_conductivity": 5}, "structure": {"cell": {"a": 10.187, "c": 11.353}, "sites": [["Ba", "18e", 0.3679, 0, 0.25], ["Sc", "6a", 0, 0, 0.25], ["Ir", "6b", 0, 0, 0], ["O", "36f", 0.0181, 0.1633, 0.3789]], "relaxed_in": "r²SCAN", "starting_structure": "a guess, made by putting other elements into another crystal's structure, and relaxing or resizing it with learned potentials"}, "ground_state": {"method": "r²SCAN", "program": "dft", "energy_above_hull_meV_per_atom": 0, "magnetic_order": "none"}, "notes_on_the_results": {"notes": ["The conductivity would be 4% higher without four-phonon scattering, and unchanged in the relaxation-time approximation.", "Our own correction for the longest sound waves, which phono3py's mesh samples poorly, gives 11% of the conductivity.", "The grains' walls are taken to scatter every phonon. The conductivity in grains includes 0.34 W/(m K) of tunnelling, which was calculated again with the walls' scattering added to the modes' widths. The values by axis within one grain include tunnelling.", "Tunnelling isn't calculated again for the mean values without four-phonon scattering and with one isotope of each element, but is held at 0.34 W/(m K).", "By the fitted force constants, the lowest optical mode at Γ is 87 cm⁻¹, with 99% of its kinetic energy on Ba; and the lowest mode of the waves that double the cell, at q = (1/2, 0, 1/2), is 59 cm⁻¹, moving the atoms mostly perpendicular to c, with 64% of its kinetic energy on Ba, 21% on Ir and 11% on O. A mode can be low because its atoms are heavy, so these shares needn't show which atom is held most loosely.", "A separate calculation of its harmonic spectrum, by frozen waves, found no imaginary mode at its own wavevectors."]}, "run_times": {"this_property": ["Drawing of randomly displaced supercells: 2 s on 4 vCPUs (AMD EPYC).", "r²SCAN single point, 68 runs: from 7 s (66 atoms, 4 k-points) to 44 s (110 atoms, 2×2×2 k-mesh) on 16 vCPUs, summing to 20 min.", "r²SCAN DFPT permittivity and Born charges with their ground state (22 atoms, 54 k-points, further k-points of its own for the field's response): 19 s on 16 vCPUs (AMD EPYC).", "phono3py and FourPhonon, phonon Boltzmann transport with three-phonon scattering and randomly sampled four-phonon processes, after a fit of force constants to given forces (22 atoms, 375 three-phonon q-points): 5.3 min on 16 vCPUs (AMD EPYC).", "Together these used 6.8 vCPU-hours."]}}